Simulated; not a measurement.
{"what": "One Ar atom of 25 eV hits β-Si₃N₄(0001) with 6.0 F and 6.0 NH per nm², along the normal, as an ion from a plasma would", "aimed_at": "point 1 of an evenly scattered sequence", "series": "Other records change one of the energy, the projectile, the angle, the aim and the surface.", "method": "Born–Oppenheimer dynamics on r²SCAN forces from plane-wave PAW DFT in VASP, at a cutoff of 400 eV, with the PAW files Si_GW, N_GW_new, H_GW, F_GW_new and Ar_GW, the Γ point, Gaussian smearing of 0.08 eV and no dipole correction. Our script moved the atoms by velocity Verlet, with a varying time step. The slab was relaxed in r²SCAN, to forces of 0.03 eV/Å, and starts at rest, with no thermal or zero-point motion. The Ar arrives as a neutral atom with 25 eV far from the surface, and stands for an ion that has been neutralised on its way in. The atoms at the slab's back are on weak springs, with friction and a mass of at least 16 daltons, so that they take up the shock as a deep solid would. Atoms over 4.9 Å to the side of the first contact have a weaker friction, which takes up what would have spread sideways, unless the projectile has touched them or they're off their sites. Spin-polarised states are tried as atoms come loose. They're also tried every 70 steps while a bond is broken. If a trial's state is lower, and the atom or group that gains the moment is loose, that gets the difference back as motion, having been pulled back by too high a state. Otherwise the difference is lost. Whatever comes clear of the slab is taken out of the cell, and its energy is corrected for the rest of its way by calculating it and the slab apart. The run ends 60 fs after the last atom had 1 eV or was on its way out, or at a limit of time or steps. It goes on for up to 510 fs after the hardest collision while a halogen, or a projectile heavier than He, is driven in and most of the energy is potential, since it may then rebound. If a bond has changed, an atom other than H is over 2 Å from its place, or the slab has gained or lost an atom, it's then relaxed with its back held, which is a sudden quench.", "surface": "The slab was cut from the bulk crystal, with five atomic planes. Its lowest layers are held at the bulk's places, and their cut bonds are capped with H. Its top was annealed with the learned potential PET-MAD-S 1.6, and r²SCAN+rVV10 then chose among several forms. The crystal's own narrow channels run straight through the slab, to its held back. Its lowest empty level lies at its back. The cell is Si₄₅N₆₀F₉H₂₇, over 150 Å², and 8.3 Å thick. Here only 60 atoms count as its back, and the rest are free.", "known_errors": "This is one trajectory, and no yield or mean. The first collision changes smoothly with the aim and the energy, but what leaves and what damage stays can change wholly with a shift of a few tenths of an Å, as a real surface's vibrations would bring. The surface is undamaged, where one under a plasma is soon disordered. The electrons stay in their ground state, so an ion's neutralisation energy and any heating of the electrons are left out. Along the part of its path that lies no more than 1 Å outside the slab, Lindhard and Scharff's formula puts the projectile's loss to them at 1.0 eV (4% of its energy), which is only a rough guide for so slow an atom, and ignores the slab's gap, which should lessen it. The usual cells' sizes and frictions were tested with the learned potential NEP89 and a ZBL repulsion, on 780 impacts of Ar at 25 to 75 eV on 13 surfaces, against cells of about 800 to 1,500 atoms, which for the amorphous ones were wider but no deeper. The projectile's fate was the same in 97%, and the energy that it kept differed by a mean 0.4% of the impact's. Where either cell lost an atom off its top, both lost as many in about 70%. The counts of broken bonds differed by 28% of their mean. This sort of impact hasn't been checked against measurements.", "depths": "Depths count down from the host's top, which is the highest atom of its own elements in the slab at rest, outside any loose molecule, and are negative above that. Bonds are judged by distance.", "first_atoms_near_the_line_of_flight_in_r²SCAN": [{"atom": "H", "depth_Å": -0.69, "off_the_line_by_Å": 0.15, "bonded_to": "1 N", "its_shortest_bond_Å": 1.02, "Bader_charge_e": 0.53}, {"atom": "N", "depth_Å": 0.18, "off_the_line_by_Å": 0.52, "bonded_to": "2 Si and 1 H", "its_shortest_bond_Å": 1.02, "Bader_charge_e": -2.05}, {"atom": "Si", "depth_Å": 1.55, "off_the_line_by_Å": 0.7, "bonded_to": "4 N", "its_shortest_bond_Å": 1.71, "Bader_charge_e": 3.09}, {"atom": "N", "depth_Å": 1.45, "off_the_line_by_Å": 2.0, "bonded_to": "3 Si", "its_shortest_bond_Å": 1.74, "Bader_charge_e": -2.31}], "outcome_in_r²SCAN": "The Ar is reflected, and keeps 2.45 eV (9.8% of its energy). Nothing else leaves within 266 fs. Once relaxed, atoms of the slab that have moved by over 1 Å: 1 H (it began 0.7 Å above the host's top). The furthest move is 3.94 Å. Bonds between its remaining atoms that are broken: 1 N–H. New ones: 1 N–H (1.05 Å).", "the_trajectory_in_r²SCAN": {"fs": 266, "steps": 284, "the_projectile's_greatest_depth_Å": -0.22, "its_closest_approaches_Å": {"F": 2.42, "H": 1.29, "N": 1.86, "Si": 2.42}, "what_came_clear": [{"what": "Ar", "through": "the top", "clear_after_fs": 195, "kinetic_energy_far_away_eV": 2.45, "degrees_from_the_normal": 21, "turned_by_degrees": 159, "cost_of_the_rest_of_its_way_when_taken_out_eV": 0.03}], "greatest_kinetic_energy_of_one_of_the_slab's_atoms_eV": {"Si": {"in_the_trajectory": 1.78, "from_a_head-on_collision_of_two_free_atoms": 24.24}, "N": {"in_the_trajectory": 4.61, "from_a_head-on_collision_of_two_free_atoms": 19.22}, "H": {"in_the_trajectory": 2.16, "from_a_head-on_collision_of_two_free_atoms": 2.4}, "F": {"in_the_trajectory": 0.44, "from_a_head-on_collision_of_two_free_atoms": 21.84}}, "where_the_energy_is_at_the_end_eV": {"the_motion_of_all_that_left": 2.45, "the_motion_of_all_that_stayed": 4.88, "potential_energy": 6.68, "taken_up_by_friction": 11.33, "lost_by_the_total's_error": -0.34}, "some_steps": {"columns": ["fs", "the projectile's depth, Å", "its kinetic energy, eV", "its nearest atom, Å", "the slab's kinetic energy, eV", "the potential energy, eV"], "rows": [[1.2, -3.64, 25.03, "H 2.96", 0.0, -0.03], [7.1, -2.99, 24.96, "H 2.31", 0.0, 0.04], [13.0, -2.34, 23.98, "H 1.70", 0.03, 0.99], [19.0, -1.73, 18.74, "H 1.39", 1.29, 4.97], [26.7, -1.12, 9.04, "H 1.64", 4.53, 11.44], [27.6, -1.06, 8.09, "H 1.57", 5.25, 11.66], [40.6, -0.52, 2.48, "H 2.10", 7.47, 15.01], [74.0, -0.32, 0.58, "H 2.02", 5.05, 17.27], [102.5, -0.83, 1.4, "F 2.53", 5.41, 14.88], [123.4, -1.39, 2.01, "H 2.49", 6.54, 12.17], [161.0, -2.55, 2.45, "F 2.87", 6.85, 9.61], [178.7, -3.12, 2.49, "H 3.02", 6.63, 8.97], [218.7, null, null, null, 5.97, 7.46], [259.7, null, null, null, 4.57, 7.18]]}}, "the_hardest_collision": {"about": "The step with the greatest force on the projectile, before anything had left. Its potential energy counts from the slab at rest and the projectile far away, and is a single point in each method on r²SCAN's structures.", "fs": 27.6, "depth_Å": -1.06, "nearest_atom": "H", "distance_Å": 1.57, "r²SCAN_force_eV_per_Å": 17.9, "the_projectile's_kinetic_energy_eV": 8.09, "potential_energy_eV": {"r²SCAN": 11.66, "r²SCAN+rVV10": 11.47, "PBEsol": 10.92, "RPBE": 12.14, "HSE06": 11.79}, "the_methods'_spread": "1.22 eV, which is 5% of the impact's energy"}, "afterwards": {"about": "The slab was relaxed in r²SCAN to forces of 0.06 eV/Å, which can leave a few tenths of an eV of strain. The lasting energy is that of this slab, and of each atom or group that was taken out, relaxed and at rest, over the untouched slab's and the free projectile's. The other methods' are single points on r²SCAN's structures.", "lasting_energy_eV (negative is downhill)": {"r²SCAN": 2.1, "r²SCAN+rVV10": 2.09, "PBEsol": 1.89, "RPBE": 1.99}, "methods_on_its_sign": "they agree", "starting_places_with_no_like_atom_within_1_Å": "1 H", "the_furthest_moves_of_over_1_Å": ["H from -0.06 0.13 0.69 to 1.76 0.90 -2.72"]}, "tests": [{"test": "The whole impact again in PBEsol, on the slab relaxed in that at the same lattice", "outcome": "The Ar is reflected, and keeps 2.18 eV (8.7% of its energy). Nothing else leaves within 311 fs. No bond is left broken or new.", "the_projectile's_greatest_depth_Å": 0.23, "the_fastest_recoil_eV": 4.89}, {"test": "The whole impact again in RPBE, on the slab relaxed in that at the same lattice", "outcome": "The Ar is reflected, and keeps 2.90 eV (11.6% of its energy). Nothing else leaves within 262 fs. Once relaxed, atoms of the slab that have moved by over 1 Å: 1 H (it began 0.7 Å above the host's top). The furthest move is 3.98 Å. Bonds between its remaining atoms that are broken: 1 N–H. New ones: 1 N–H (1.06 Å).", "the_projectile's_greatest_depth_Å": -0.12, "the_fastest_recoil_eV": 4.86}], "starting_structure": {"about": "36 atoms at and beneath the first contact, relaxed in r²SCAN. All places are in Cartesian Å, with x and y from the aim, and z from the host's top. The line of flight crosses x = y = 0 at z = 3.13.", "cell": [[-6.579, 11.395, 0.0], [-13.158, 0.0, 0.0], [0.0, 0.0, 22.3]], "r²SCAN_gap_on_these_k-points_eV": 4.78, "atoms": ["F -2.37 -1.59 1.17", "F -0.57 2.31 1.15", "F 1.73 -1.85 1.16", "H -0.06 0.13 0.69", "H 3.36 -0.32 0.69", "H 2.04 2.87 0.70", "H -4.54 -0.93 0.70", "H -3.21 3.48 0.69", "N -0.41 -2.91 0.00", "N -0.41 4.69 0.00", "Si -1.45 -1.55 -0.14", "Si 1.28 -2.68 -0.14", "Si -1.06 3.11 -0.14", "Si -1.06 -4.48 -0.14", "N -0.50 -0.15 -0.18", "N 3.83 -0.56 -0.18", "N 2.02 3.40 -0.17", "N -2.75 3.24 -0.18", "N -4.56 -0.40 -0.17", "N 2.02 -4.20 -0.17", "N 1.78 0.90 -1.45", "Si 0.06 0.70 -1.55", "Si 2.81 -0.50 -1.55", "Si 2.48 2.48 -1.55", "Si -4.10 -1.32 -1.55", "N -0.61 2.29 -1.58", "N 1.77 -1.87 -1.58", "N -2.39 -1.54 -1.58", "N -0.43 -0.11 -3.02", "N 3.76 -0.52 -3.02", "N -0.41 -2.90 -3.02", "Si -1.44 -1.52 -3.03", "Si 1.31 -2.70 -3.03", "Si -1.09 3.11 -3.03", "Si 0.07 0.68 -4.48", "N 1.78 0.89 -4.48"]}, "run_times": ["r²SCAN relaxation in VASP (141 atoms): 1,040 s on 32 vCPUs (AMD EPYC).", "single points of a free atom or molecule in VASP, in several spin states (r²SCAN) (1 atoms): 32 s on 16 vCPUs (AMD EPYC).", "a leg of a r²SCAN trajectory in VASP, 2 runs (142 atoms): 3,366 to 7,255 s each on 32 vCPUs (AMD EPYC).", "single points in VASP (r²SCAN, r²SCAN+rVV10, PBEsol, RPBE), 3 runs (141 to 142 atoms): 211 to 300 s each on 32 vCPUs (AMD EPYC).", "single points of a free atom or molecule in VASP, in several spin states (r²SCAN, r²SCAN+rVV10, PBEsol, RPBE) (1 atoms): 54 s on 16 vCPUs (AMD EPYC).", "r²SCAN relaxation in VASP, after an impact (141 atoms): 819 s on 32 vCPUs (AMD EPYC).", "r²SCAN single point in VASP, with Bader's charges by critic2 (141 atoms): 174 s on 32 vCPUs (AMD EPYC).", "PBEsol relaxation in VASP (141 atoms): 346 s on 32 vCPUs (Intel Xeon).", "single points of a free atom or molecule in VASP, in several spin states (PBEsol) (1 atoms): 13 s on 16 vCPUs (AMD EPYC).", "a leg of a PBEsol trajectory in VASP (142 atoms): 4,416 s on 32 vCPUs (AMD EPYC).", "PBEsol relaxation in VASP, after an impact (141 atoms): 472 s on 32 vCPUs (AMD EPYC).", "RPBE relaxation in VASP (141 atoms): 462 s on 32 vCPUs (AMD EPYC).", "single points of a free atom or molecule in VASP, in several spin states (RPBE) (1 atoms): 24 s on 16 vCPUs (AMD EPYC).", "a leg of a RPBE trajectory in VASP (142 atoms): 5,459 s on 32 vCPUs (Intel Xeon).", "RPBE relaxation in VASP, after an impact (141 atoms): 524 s on 32 vCPUs (AMD EPYC).", "single points in VASP (r²SCAN, HSE06), 2 runs (141 to 142 atoms): 832 to 858 s each on 32 vCPUs (AMD EPYC).", "single points of a free atom or molecule in VASP, in several spin states (r²SCAN, HSE06) (1 atoms): 52 s on 16 vCPUs (AMD EPYC)."]}